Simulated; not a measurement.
{"material": "amorphous Si₆₁Al₃₁Sc₈ oxide", "family": "silicate, aluminate and oxynitride glasses", "design": {"Al": 31, "Mg": 0, "Sr": 0, "La": 0, "Y": 0, "Sc": 8, "Ta": 0, "Ti": 0, "nitrogen": 0}, "nominal_atomic_percent": {"Si": 21.75, "Al": 11.05, "Sc": 2.85, "O": 64.35}, "method": "One small cell of this glass, which a learned potential quenched from the melt. r²SCAN in the DFT code relaxed the atoms without spin, in a cell whose volume the potential had set, and HSE06 was run on the result. A gap lies between a cell's highest filled and lowest empty levels at Γ, so tail and defect states count. The formation energy is from the elements' crystals and O₂ and N₂ molecules, with no correction. The quench is many orders of magnitude faster than any real melt's, and the glass has no hydrogen or pores, so a deposited film may be denser or lighter. This composition may crystallise or unmix when it is really melted.", "check_against_measurements": "None of these values has been checked against measurements.", "atoms_in_the_cell": {"Al": 8, "O": 51, "Sc": 2, "Si": 18}, "shows_crystalline_order": false, "formation_energy_ev_per_atom": -3.018, "r2scan_gap_ev": 4.227, "hse06_gap_ev": 5.507, "relaxation": {"converged": true, "steps": 16, "energy_change_ev": -0.161, "largest_force_left_ev_per_angstrom": 0.041}, "structure_from_the_learned_potential": {"cubic_cell_side_angstrom": 10.355, "positions_angstrom": {"Al": [[0.403, 3.569, 2.33], [4.329, 2.851, 0.446], [9.37, 4.764, 10.06], [0.94, 2.913, 9.734], [5.214, 6.566, 7.55], [6.595, 9.708, 4.557], [1.57, 6.34, 3.391], [4.983, 0.26, 1.027]], "O": [[3.244, 9.791, 6.677], [8.772, 1.923, 6.7], [2.702, 6.458, 0.254], [5.229, 1.823, 1.845], [9.126, 7.49, 7.241], [9.807, 9.998, 7.223], [6.943, 0.562, 3.369], [8.499, 5.029, 3.949], [3.644, 1.094, 0.141], [2.638, 3.49, 0.073], [0.423, 2.22, 1.163], [0.034, 3.292, 3.965], [8.938, 0.397, 0.609], [2.75, 9.391, 9.19], [0.619, 5.722, 4.677], [4.953, 6.475, 5.861], [5.621, 2.64, 4.367], [2.149, 9.824, 4.252], [8.571, 6.025, 9.356], [9.576, 3.322, 8.923], [10.342, 0.019, 2.878], [1.026, 7.877, 2.819], [1.332, 8.106, 7.258], [5.5, 2.797, 9.532], [1.25, 10.222, 0.645], [9.362, 4.395, 1.495], [4.479, 4.375, 1.335], [7.06, 5.28, 1.58], [3.672, 4.218, 5.095], [5.437, 5.46, 3.52], [4.996, 2.771, 6.922], [1.629, 4.912, 2.156], [7.733, 0.525, 8.584], [6.612, 7.358, 8.141], [4.744, 9.791, 4.556], [6.375, 9.997, 0.25], [0.767, 4.758, 10.06], [3.245, 6.623, 3.889], [1.52, 1.488, 8.954], [9.497, 4.323, 6.376], [5.005, 5.035, 8.293], [8.417, 8.576, 9.605], [3.347, 1.61, 5.208], [7.275, 3.795, 7.787], [6.545, 8.204, 3.721], [5.129, 6.939, 1.378], [4.089, 9.231, 1.553], [10.266, 8.701, 5.047], [7.374, 10.079, 6.052], [7.519, 2.948, 2.603], [3.865, 7.559, 8.146]], "Sc": [[3.978, 7.859, 0.005], [4.77, 8.1, 3.13]], "Si": [[6.333, 1.985, 3.079], [4.417, 2.798, 5.432], [4.318, 5.644, 4.678], [2.275, 0.433, 9.886], [9.856, 4.59, 4.816], [5.69, 3.598, 8.168], [10.209, 8.534, 6.66], [2.767, 8.666, 7.703], [7.84, 10.04, 9.967], [8.149, 7.343, 8.565], [0.74, 9.178, 3.724], [8.368, 0.406, 7.095], [10.343, 0.579, 1.359], [5.486, 5.469, 1.889], [3.356, 10.35, 5.162], [8.052, 4.449, 2.516], [8.766, 3.339, 7.437], [2.174, 5.013, 0.558]]}}, "structure_relaxed_by_dft": {"cubic_cell_side_angstrom": 10.355, "positions_angstrom": {"Al": [[0.321, 3.623, 2.282], [4.329, 2.818, 0.422], [9.454, 4.82, 10.036], [0.959, 2.91, 9.716], [5.241, 6.595, 7.519], [6.6, 9.7, 4.55], [1.566, 6.326, 3.392], [5.059, 0.266, 1.018]], "O": [[3.285, 9.783, 6.735], [8.857, 1.944, 6.667], [2.672, 6.417, 0.249], [5.176, 1.878, 1.838], [9.166, 7.477, 7.202], [9.863, 9.985, 7.198], [6.838, 0.503, 3.265], [8.383, 5.106, 3.887], [3.737, 1.051, 0.03], [2.664, 3.395, 10.337], [0.412, 2.229, 1.185], [10.257, 3.349, 3.908], [9.025, 0.368, 0.581], [2.674, 9.339, 9.222], [0.509, 5.777, 4.618], [4.957, 6.523, 5.824], [5.574, 2.562, 4.415], [2.178, 9.812, 4.293], [8.586, 6.034, 9.326], [9.658, 3.387, 8.864], [10.346, 0.004, 2.903], [1.115, 7.895, 2.809], [1.372, 8.079, 7.208], [5.577, 2.901, 9.606], [1.363, 10.269, 0.756], [9.255, 4.434, 1.462], [4.203, 4.473, 1.283], [6.863, 5.144, 1.5], [3.689, 4.207, 5.233], [5.367, 5.297, 3.525], [5.047, 2.728, 6.994], [1.662, 4.854, 2.203], [7.814, 0.558, 8.55], [6.658, 7.384, 8.069], [4.746, 9.827, 4.606], [6.452, 10.044, 0.226], [0.835, 4.696, 10.194], [3.228, 6.569, 3.923], [1.482, 1.44, 8.979], [9.418, 4.394, 6.32], [5.037, 5.058, 8.252], [8.465, 8.589, 9.552], [3.304, 1.621, 5.326], [7.31, 3.791, 7.805], [6.469, 8.189, 3.728], [5.023, 6.946, 1.461], [4.133, 9.263, 1.548], [10.281, 8.672, 5.017], [7.457, 10.111, 5.995], [7.49, 2.929, 2.66], [3.901, 7.575, 8.197]], "Sc": [[3.916, 7.845, 0.055], [4.695, 8.162, 3.199]], "Si": [[6.282, 1.966, 3.096], [4.415, 2.778, 5.521], [4.301, 5.609, 4.717], [2.301, 0.422, 9.895], [9.739, 4.649, 4.75], [5.735, 3.622, 8.192], [10.25, 8.522, 6.632], [2.778, 8.648, 7.731], [7.911, 10.059, 9.924], [8.187, 7.359, 8.517], [0.781, 9.17, 3.729], [8.445, 0.426, 7.057], [0.036, 0.578, 1.389], [5.341, 5.456, 1.916], [3.365, 0.012, 5.231], [7.937, 4.455, 2.481], [8.797, 3.362, 7.404], [2.369, 4.91, 0.648]]}}, "run_times": ["a learned potential's quench at 7 K/ps in LAMMPS, 4 melts to a run, 4 runs (401 atoms): 3,998 to 4,111 s each on 4 vCPUs (AMD EPYC).", "a learned potential's quench of 6 small cells in LAMMPS (81 atoms): 232 s on 4 vCPUs (AMD EPYC).", "r²SCAN relaxation, 6 runs (79 to 84 atoms): 29 to 94 s each on 16 vCPUs (AMD EPYC, Intel Xeon).", "r²SCAN single point, 6 runs (79 to 84 atoms): 7 to 27 s each on 16 vCPUs (AMD EPYC, Intel Xeon).", "HSE06 single point, 6 runs (79 to 84 atoms): 23 to 114 s each on 16 vCPUs (AMD EPYC, Intel Xeon)."]}